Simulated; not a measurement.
{"material": "TiGa", "structure_type": "space group P4/mmm", "space_group": "P4/mmm (123)", "method": "Plane-wave PAW DFT, on a perfect, fully ordered crystal. r²SCAN, PBEsol and RPBE each relaxed it at 0 K within its space group, and searched its primitive cell for a lower electronic or magnetic state. Each keeps its own lattice. The main method is r²SCAN, whose lattice and moments any further method takes, with no such search. Spin–orbit coupling is left out unless it's named. The values are thermal means at 295 K over the interpolated bands' Fermi surface, of both spins. ρλ is the resistivity times the mean free path if every state has the same path, and at equal specularity and reflection a lower one usually means that walls and grain boundaries cost less. Its mean is that of the mean conductivity. The ballistic conductance is per area of the named plane. Sheets are counted in the double-zone scheme where the space group sticks bands together. These values have no lab check of their own.", "conventional_cell_by_method": {"r²SCAN": {"a_A": 2.795, "c_A": 3.9524}, "PBEsol": {"a_A": 2.7779, "c_A": 3.9163}, "RPBE": {"a_A": 2.8442, "c_A": 4.0077}}, "primitive_cell_in_r²SCAN": {"vectors_A": [[2.795, 0.0, 0.0], [0.0, 2.795, 0.0], [0.0, 0.0, 3.9524]], "fractional_sites": [["Ti", 0.0, 0.0, 0.0], ["Ga", 0.5, 0.5, 0.5]]}, "by_method": {"r²SCAN": {"rho_lambda_1e-16_ohm_m2": {"along a": 8.88, "along c": 12.6, "mean": 9.84}, "ballistic_conductance_1e15_S_m2": {"(001)": 0.612, "(100)": 0.763, "(110)": 0.83, "(101)": 0.745, "(111)": 0.815, "mean over all planes": 0.762}, "area_of_both_spins_per_A2": 31.1, "mean_speed_1e5_m_s": 5.14, "states_per_eV_and_atom": 0.608}, "PBEsol": {"rho_lambda_1e-16_ohm_m2": {"along a": 8.49, "along c": 12.1, "mean": 9.44}, "ballistic_conductance_1e15_S_m2": {"(001)": 0.644, "(100)": 0.806, "(110)": 0.867, "(101)": 0.78, "(111)": 0.844, "mean over all planes": 0.795}, "area_of_both_spins_per_A2": 32.4, "mean_speed_1e5_m_s": 4.76, "states_per_eV_and_atom": 0.678}, "RPBE": {"rho_lambda_1e-16_ohm_m2": {"along a": 8.87, "along c": 12.6, "mean": 9.85}, "ballistic_conductance_1e15_S_m2": {"(001)": 0.617, "(100)": 0.771, "(110)": 0.829, "(101)": 0.748, "(111)": 0.809, "mean over all planes": 0.762}, "area_of_both_spins_per_A2": 31.1, "mean_speed_1e5_m_s": 4.62, "states_per_eV_and_atom": 0.724}, "r²SCAN with spin–orbit coupling": {"rho_lambda_1e-16_ohm_m2": {"along a": 8.88, "along c": 12.6, "mean": 9.85}, "ballistic_conductance_1e15_S_m2": {"(001)": 0.611, "(100)": 0.763, "(110)": 0.829, "(101)": 0.744, "(111)": 0.815, "mean over all planes": 0.761}, "area_of_both_spins_per_A2": 31.0, "mean_speed_1e5_m_s": 5.14, "states_per_eV_and_atom": 0.608}, "LAK": {"rho_lambda_1e-16_ohm_m2": {"along a": 9.03, "along c": 12.5, "mean": 9.96}, "ballistic_conductance_1e15_S_m2": {"(001)": 0.611, "(100)": 0.751, "(110)": 0.817, "(101)": 0.736, "(111)": 0.806, "mean over all planes": 0.753}, "area_of_both_spins_per_A2": 30.7, "mean_speed_1e5_m_s": 5.27, "states_per_eV_and_atom": 0.587}, "TASK": {"rho_lambda_1e-16_ohm_m2": {"along a": 9.01, "along c": 12.2, "mean": 9.87}, "ballistic_conductance_1e15_S_m2": {"(001)": 0.616, "(100)": 0.75, "(110)": 0.822, "(101)": 0.739, "(111)": 0.814, "mean over all planes": 0.76}, "area_of_both_spins_per_A2": 31.0, "mean_speed_1e5_m_s": 5.57, "states_per_eV_and_atom": 0.557}, "HSE06": {"rho_lambda_1e-16_ohm_m2": {"along a": 9.11, "along c": 13.1, "mean": 10.1}, "ballistic_conductance_1e15_S_m2": {"(001)": 0.583, "(100)": 0.731, "(110)": 0.809, "(101)": 0.719, "(111)": 0.798, "mean over all planes": 0.739}, "area_of_both_spins_per_A2": 30.1, "mean_speed_1e5_m_s": 6.42, "states_per_eV_and_atom": 0.465}}, "mean_rho_lambda": {"range_across_methods_as_percent_of_their_mean": 7.2, "over_copper's_in_the_same_functional": {"r²SCAN": 1.5, "PBEsol": 1.45, "RPBE": 1.42, "r²SCAN with spin–orbit coupling": 1.5, "LAK": 1.51, "TASK": 1.5, "HSE06": 1.54}}, "sheets_in_r²SCAN_at_0_K_with_at_least_1_percent_of_the_area": [{"copies": 1, "form": "open", "percent_of_the_area": 99.0, "mean_speed_1e5_m_s": 5.11}], "percent_of_the_projected_states_within_0.1_eV_of_the_Fermi_level_in_r²SCAN": {"Ti s": 2, "Ti p": 1, "Ti d": 83, "Ga s": 1, "Ga p": 11, "Ga d": 1}, "run_times": ["r²SCAN relaxation of the crystal, with a search for lower electronic states, in the DFT code (2 atoms): 79 s on 32 vCPUs (Intel Xeon).", "PBEsol relaxation of the crystal, with a search for lower electronic states, in the DFT code (2 atoms): 35 s on 32 vCPUs (AMD EPYC 9755).", "RPBE relaxation of the crystal, with a search for lower electronic states, in the DFT code (2 atoms): 148 s on 32 vCPUs (Intel Xeon).", "r²SCAN Fermi surface, in the DFT code (2 atoms): 11 s on 16 vCPUs (AMD EPYC 9755).", "PBEsol Fermi surface, in the DFT code (2 atoms): 9 s on 16 vCPUs (Intel Xeon 6975P-C).", "RPBE Fermi surface, in the DFT code (2 atoms): 9 s on 16 vCPUs (Intel Xeon Platinum 8259CL).", "r²SCAN with spin–orbit coupling Fermi surface, in the DFT code (2 atoms): 11 s on 16 vCPUs (AMD EPYC).", "LAK Fermi surface, in the DFT code (2 atoms): 12 s on 16 vCPUs (Intel Xeon).", "TASK Fermi surface, in the DFT code (2 atoms): 9 s on 16 vCPUs (AMD EPYC 9755).", "HSE06 Fermi surface, in the DFT code (2 atoms): 8 s on 16 vCPUs (AMD EPYC 9R45)."]}